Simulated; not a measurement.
{"formula": "Na5AuAs2", "space_group": "R-3m", "property": "effective masses", "method": {"name": "r²SCAN without spin–orbit coupling or phonons, as the bare bands' conductivity masses, averaged over each edge's carriers at 300 K", "program": "The DFT code and BoltzTraP2 26.3.1", "known_error": "In our tests against HSE06 with spin–orbit coupling, r²SCAN's mean masses were 8% off for the electrons of 12 semiconductors and 13% off for the holes of nine, which were mostly too light."}, "notes": ["A carrier's mass is the harmonic mean over directions.", "The distance to the next band is the least at one k-point, among the states within 0.1 eV of the edge.", "Spin–orbit coupling on its heavy atoms can change the masses markedly.", "Spin–orbit coupling splits a degenerate valence top, and can make the holes' density-of-states mass lighter.", "Coordinates of k are in the reciprocal axes of the conventional cell.", "The remaining notes are on the crystal's structure and ground state.", "With spin–orbit coupling a gap in r²SCAN is usually too narrow, so it needn't be nearer the real one than the gap without."], "structure": {"cell": {"a": 5.017, "c": 25.604}, "sites": [["Na", "3a", 0, 0, 0], ["Na", "6c", 0, 0, 0.1231], ["Na", "6c", 0, 0, 0.2817], ["Au", "3b", 0, 0, 0.5], ["As", "6c", 0, 0, 0.4033]], "relaxed_in": "r²SCAN", "starting_structure": "a guess, made by putting other elements into another crystal's structure, and relaxing or resizing it with learned potentials"}, "values": {"electron_mass_mₑ": 0.55, "electron_masses_by_direction_mₑ": {"in the ab plane": 0.47, "along c": 0.87}, "electron_density_of_states_mass_mₑ": 1.7, "effective_density_of_conduction_states_at_300_K_per_cm3": 5.4e+19, "conduction_bottom_at": "near k = (0.49, 0, 0.75)", "distance_to_the_next_conduction_band_eV": 1.6, "hole_mass_mₑ": 0.91, "hole_masses_by_direction_mₑ": {"in the ab plane": 0.89, "along c": 0.96}, "hole_density_of_states_mass_mₑ": 2.7, "effective_density_of_valence_states_at_300_K_per_cm3": 1.1e+20, "valence_top_at": "zone-boundary point k = (0, 0, 1.5)", "distance_to_the_next_valence_band_eV": 0.0}, "ground_state": {"method": "r²SCAN", "program": "dft", "energy_above_hull_meV_per_atom": 0, "magnetic_order": "none"}, "notes_on_the_results": {"notes": ["Two bands meet at the valence top, to within 5 meV.", "The remaining notes are on the crystal's structure and ground state.", "At its size, the gap in r²SCAN is typically 20 to 40% too narrow, by our tests, and can be under half the real one."]}, "run_times": {"this_property": ["r²SCAN single point with band energies (8 atoms, 108 k-points, bands at 35 k-points): 7 s on 4 vCPUs (Intel Xeon).", "r²SCAN single point with band energies, 5 runs (8 atoms, 108 k-points): from 6 s (bands at 214 k-points) to 12 s (bands at 320 k-points) on 16 vCPUs, summing to 37 s.", "BoltzTraP2, band interpolation and Boltzmann transport (8 atoms, 3 bands, 722 irreducible k-points): 19 s on 4 vCPUs (AMD EPYC).", "Together these used 12 vCPU-minutes."]}}